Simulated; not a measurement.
{"material": "P4/mmm FeNi(100) on Pnnm RuSb₂(110)", "family": "metals on semiconductors and insulators", "design": {"substrate": "RuSb2", "film": "FeNi", "fit": 1}, "method": "One abrupt interface between two stoichiometric slabs in vacuum, at 0 K, with the film strained to the substrate. Indices are on the axes of each space group's standard setting. Each crystal was relaxed beforehand in r²SCAN+rVV10 in VASP. The learned potential PET-MAD ranked its faces and endings, and with D3 chose the arrangement, and but for magnetic metals and some other magnets set the film's thinning and inner displacements and each slab's far face, which DFT holds as they are. r²SCAN+rVV10 in our DFT code (PAW, 480 eV, dipole correction) relaxed up to 6 Å on each side of the interface, and the same atoms of each slab alone, for up to three pairs of endings. The values are those of the pair with the highest work of separation less the cost of its two cuts, which is the potential's less what the bare slabs gain in DFT. Band edges are those of the unstrained bulk crystals in HSE06, plus any spin–orbit shift from r²SCAN in VASP, lined up by the atoms' potentials in each slab's middle, and followed to the interface along any field there.", "check_against_measurements": {"summary": "The barriers were compared with published measurements on 249 pairs, whatever face was measured and with a pair's two barriers related by its measured gap, and were 0.45 eV off for electrons and 0.53 for holes (root mean square), with the largest misses on wide gaps. Their differences between two substrates under one metal beat predicting none, though for electrons only narrowly without the gaps of over 5 eV, but those between two metals on one substrate didn't: they were 0.44 eV off against 0.38, though 70% of those measured at 0.2 eV or more had the right sign. The works were compared with those of 62 pairs, mostly from liquid drops on ceramics or glass and then raised by 28% (the median by which the solid metals' calculated surface energies exceed their liquids' measured surface tensions), and were 0.76 J/m² too high on average, most of all on nitrides, SiC and diamond, and their differences were worse than predicting none (1.04 against 0.54 J/m²). The dipole is unchecked. Where two metals' barriers were calculated to differ by 0.65 eV or more, the measured difference was typically a third of that, so a ranking of metals is the calculation's, and may not hold in real contacts. The 25 electron barriers that were calculated at 0.6 eV or less, with 1.5 eV or more for holes, were 0.5 eV too low on average. About a fifth of the library was added after this comparison: most of its magnets, ordered alloys and semimetals, every crystal of over 24 atoms, and those with Pr, Nd or a noble gas. Eleven electron barriers with those metals, seven of them Cr's, were then 0.77 eV off, or 0.43 without Cr on BN, which was 2.2 eV too low. Three more were stopped unfinished.", "properties": {"electron barrier": {"bar": "missed, with an error in a change of substrate of 0.63 eV, against a bar of 0.40 and 1.31 for predicting no change", "least_change_taken_as_resolved": "0.65 eV"}, "hole barrier": {"bar": "missed, with an error in a change of substrate of 0.80 eV, against a bar of 0.40 and 1.71 for predicting no change", "least_change_taken_as_resolved": "0.8 eV"}}, "failed": {"a barrier's change between two metals on one substrate": "an error of 0.44 eV, against a bar of 0.40 and 0.38 for predicting no change", "work of separation": "an error in a change of 1.04 J/m², against a bar of 0.45 and 0.54 for predicting no change"}}, "known_limit": "Against measurements of liquid metals on crystals with a gap, this method's works of separation did worse than predicting no change. They are those of ideal, clean faces, and can be many times the measured ones, above all on diamond, SiC and nitrides.", "warnings": ["r²SCAN often makes a magnetic metal's moments too large, as it may FeNi's.", "Nothing tests how far the two crystals would react in time, or whether this interface could be grown. Other faces, endings or oxygen contents can give very different values."], "caution": "Some of these results are doubtful; see the notes after them.", "substrate": {"formula": "RuSb2", "space_group": "Pnnm", "lattice_lengths_A": [5.96, 6.696, 3.201], "face": "(110)", "cells_in_the_ending": 1, "outer_planes_before_relaxing": "Sb, Sb at 1.3 Å, Ru₂ at 2.0 Å, Sb at 2.8 Å", "on_the_relaxed_bare_face": "each element's outermost atom lies at a depth of 0.0 Å for Sb and 1.6 Å for Ru", "hse06_gap_eV": 0.52, "r2scan_rvv10_gap_without_spin_orbit_coupling_eV": 0.17, "spin_orbit_coupling_included": true, "bare_ionisation_energy_eV": 4.9, "bare_electron_affinity_eV": 4.38}, "film": {"formula": "FeNi", "space_group": "P4/mmm", "lattice_lengths_A": [2.498, 2.498, 3.536], "face": "(100)", "cells_in_the_ending": 1, "outer_planes_before_relaxing": "Ni, Fe at 1.2 Å, Ni at 2.5 Å", "on_the_relaxed_bare_face": "each element's outermost atom lies at a depth of 0.0 Å for Ni and 1.0 Å for Fe", "note": "The lattice lengths are the unstrained crystal's, and the bare levels the strained film's.", "bare_work_function_eV": 4.4}, "fit": "6 cells of FeNi(100) on 2 of RuSb₂(110), with [021] along [001], in 57.4 Å² and 120 atoms; the film is strained by +4.6% and +3.5% in the plane and −4.5% along its normal", "values": {"electron_barrier_eV": -0.04, "hole_barrier_eV": 0.56, "work_of_separation_J_per_m2": 2.76, "shortest_distance_across_A": 2.36, "interface_dipole_eV": 0.07}, "standard_errors": {"electron_barrier_eV": 0.2, "hole_barrier_eV": 0.2, "interface_dipole_eV": 0.2}, "definitions": {"electron_barrier_eV": "The substrate's conduction edge less the Fermi level.", "hole_barrier_eV": "The Fermi level less the substrate's valence edge.", "work_of_separation_J_per_m2": "The energy to part the interface into two relaxed slabs, with the film still strained.", "shortest_distance_across_A": "The shortest distance between an atom of the substrate and one of the film.", "interface_dipole_eV": "How far joining raises the film's levels against the substrate's, from where a common vacuum level puts them.", "standard_errors": "Rough allowances for tied endings, a field in a slab, charge in r²SCAN's bands or a semimetal's gap on the k-mesh. They aren't statistical, and leave out the method's own error."}, "search": ["the learned potential PET-MAD, with D3's dispersion, relaxed 32 placings of 2 pairs of endings, and has a work of separation of 2.90 J/m² for this one", "RuSb₂ ends, before relaxing and in one cell of its face, in Sb, Sb at 1.3 Å, Ru₂ at 2.0 Å, Sb at 2.8 Å", "FeNi ends, before relaxing and in one cell of its face, in Ni, Fe at 1.2 Å, Ni at 2.5 Å", "FeNi's (100) is (110) on the fcc-like axes that are often used for it", "the potential has no spin, and was given Cr in place of Fe", "in the search, magnetic FeNi kept its bulk's structure throughout"], "other_endings": ["in the same DFT with FeNi ending in Fe, Ni at 1.2 Å, Fe at 2.5 Å, which ranks 0.20 J/m² behind: electron barrier −0.06 eV, hole barrier 0.58 eV, dipole −0.32 eV and work of separation 2.52 J/m², with a bare work function of 4.00 eV for FeNi and Ni–Sb nearest across (its joined cell's furthest atom, of Fe, moved 1.93 Å; less sure, for charge in r²SCAN's own bands, a negative barrier, states deep in a bare slab's gap, a rearranged joined cell and an unsettled relaxation)"], "bonding": "shortest distance across 2.36 Å (Ni–Sb, the film's atom first); contacts within 1.17 times their covalent radii and 0.7 Å of both atoms' shortest: Ni–Sb 20.9 per nm² at 2.36–2.92 Å, Fe–Sb 8.7 per nm² at 2.53–3.05 Å, Ni–Ru 5.2 per nm² at 2.94–3.03 Å", "magnetism": ["bulk FeNi is ferromagnetic, with 2.9 µB on Fe and 0.7 µB on Ni and 3.5 µB for each formula unit, which came lowest from 10 collinear starts in VASP's r²SCAN before it was relaxed, by 135 meV for each magnetic atom; longer and non-collinear orders weren't tried, and the real crystal's may differ", "in our DFT code's spheres, which differ from VASP's, its magnetic atoms nearest the interface have 0.4 to 0.6 µB on Ni, against 0.9 µB on Ni at the bare face; inside the slab they have 3.0 µB on Fe and 0.8 µB on Ni", "with spins started as in the bulk, the joined cell has 108.7 µB, and its parts 110.8"], "moments_of_the_structures_atoms_bohr_magnetons": [-0.0, 0.0, 0.0, 0.0, -0.0, -0.0, -0.0, -0.0, -0.0, -0.0, -0.0, -0.0, -0.0, -0.0, 0.0, 0.0, -0.0, -0.0, -0.0, -0.0, 0.0, -0.0, -0.0, -0.0, -0.0, -0.0, 0.03, -0.01, -0.01, -0.02, -0.0, 0.0, 0.0, 0.0, -0.0, -0.0, -0.0, -0.0, 0.0, 0.0, -0.0, -0.0, 0.0, 0.0, -0.0, 0.0, -0.0, -0.0, -0.0, -0.0, -0.01, -0.01, -0.0, -0.0, -0.0, -0.0, -0.1, -0.02, -0.01, -0.02, 3.18, 0.82, 2.96, 0.79, 3.0, 0.76, 2.98, 0.78, 3.12, 0.42, 3.19, 0.83, 2.96, 0.79, 3.01, 0.78, 3.01, 0.79, 3.08, 0.64, 3.18, 0.82, 2.96, 0.79, 3.01, 0.76, 2.99, 0.79, 3.11, 0.54, 3.19, 0.82, 2.96, 0.8, 3.02, 0.77, 3.0, 0.8, 2.99, 0.59, 3.18, 0.82, 2.96, 0.78, 2.99, 0.78, 3.01, 0.81, 3.11, 0.49, 3.19, 0.82, 2.96, 0.78, 3.0, 0.76, 2.92, 0.79, 2.87, 0.63], "structure": {"cell_A": [[6.402, 0.0, 0.0], [0.0, 8.964, 0.0], [0.0, 0.0, 48.0]], "symbols": "Sb Sb Ru Ru Sb Sb Sb Sb Ru Ru Sb Sb Sb Sb Ru Ru Sb Sb Sb Sb Ru Ru Sb Sb Sb Sb Ru Ru Sb Sb Sb Sb Ru Ru Sb Sb Sb Sb Ru Ru Sb Sb Sb Sb Ru Ru Sb Sb Sb Sb Ru Ru Sb Sb Sb Sb Ru Ru Sb Sb Fe Ni Fe Ni Fe Ni Fe Ni Fe Ni Fe Ni Fe Ni Fe Ni Fe Ni Fe Ni Fe Ni Fe Ni Fe Ni Fe Ni Fe Ni Fe Ni Fe Ni Fe Ni Fe Ni Fe Ni Fe Ni Fe Ni Fe Ni Fe Ni Fe Ni Fe Ni Fe Ni Fe Ni Fe Ni Fe Ni", "substrate_atoms": 60, "positions_from_the_learned_potential_A": [[0.0, 3.89, 7.39], [1.6, 8.89, 8.33], [0.0, 6.93, 9.11], [1.6, 2.45, 9.02], [1.6, 4.99, 9.92], [0.0, 1.89, 11.08], [0.0, 8.0, 11.48], [1.6, 4.89, 12.75], [0.0, 2.92, 13.53], [1.6, 7.4, 13.53], [1.6, 0.95, 14.32], [0.0, 6.85, 15.58], [0.0, 3.99, 15.94], [1.6, 0.93, 17.2], [0.0, 7.92, 17.98], [1.6, 3.44, 17.98], [1.6, 5.96, 18.77], [0.0, 2.89, 20.03], [0.0, 0.03, 20.39], [1.6, 5.93, 21.65], [0.0, 3.96, 22.43], [1.6, 8.44, 22.43], [1.6, 1.99, 23.22], [0.01, 7.93, 24.53], [0.04, 5.08, 24.79], [1.71, 1.89, 25.94], [0.06, 0.08, 27.0], [1.41, 4.36, 26.89], [1.42, 7.04, 28.17], [0.46, 2.35, 28.47], [3.2, 3.89, 7.39], [4.8, 8.89, 8.33], [3.2, 6.93, 9.11], [4.8, 2.45, 9.02], [4.81, 4.99, 9.92], [3.2, 1.89, 11.08], [3.2, 8.0, 11.48], [4.8, 4.89, 12.75], [3.2, 2.92, 13.53], [4.8, 7.4, 13.53], [4.8, 0.95, 14.32], [3.2, 6.85, 15.58], [3.2, 3.99, 15.94], [4.8, 0.93, 17.2], [3.2, 7.92, 17.98], [4.8, 3.44, 17.98], [4.8, 5.96, 18.77], [3.2, 2.89, 20.03], [3.2, 0.03, 20.39], [4.8, 5.93, 21.65], [3.2, 3.96, 22.43], [4.8, 8.44, 22.43], [4.8, 1.99, 23.22], [3.19, 7.85, 24.54], [3.19, 4.98, 24.93], [4.77, 1.88, 26.09], [3.15, 8.92, 26.95], [4.97, 4.43, 26.8], [4.72, 6.94, 27.66], [3.27, 4.07, 28.61], [5.34, 5.66, 40.61], [5.34, 3.42, 39.42], [5.34, 5.66, 38.22], [5.34, 3.42, 37.03], [5.34, 5.66, 35.84], [5.34, 3.42, 34.65], [5.34, 5.66, 33.45], [5.34, 3.42, 32.26], [5.34, 5.66, 31.07], [5.34, 3.42, 29.87], [5.34, 1.18, 40.61], [5.34, 7.9, 39.42], [5.34, 1.18, 38.22], [5.34, 7.9, 37.03], [5.34, 1.18, 35.84], [5.34, 7.9, 34.65], [5.34, 1.18, 33.45], [5.34, 7.9, 32.26], [5.34, 1.18, 31.07], [5.34, 7.9, 29.87], [1.07, 7.15, 40.61], [1.07, 4.91, 39.42], [1.07, 7.15, 38.22], [1.07, 4.91, 37.03], [1.07, 7.15, 35.84], [1.07, 4.91, 34.65], [1.07, 7.15, 33.45], [1.07, 4.91, 32.26], [1.07, 7.15, 31.07], [1.07, 4.91, 29.87], [1.07, 2.67, 40.61], [1.07, 0.43, 39.42], [1.07, 2.67, 38.22], [1.07, 0.43, 37.03], [1.07, 2.67, 35.84], [1.07, 0.43, 34.65], [1.07, 2.67, 33.45], [1.07, 0.43, 32.26], [1.07, 2.67, 31.07], [1.07, 0.43, 29.87], [3.21, 8.65, 40.61], [3.21, 6.41, 39.42], [3.21, 8.65, 38.22], [3.21, 6.41, 37.03], [3.21, 8.65, 35.84], [3.21, 6.41, 34.65], [3.21, 8.65, 33.45], [3.21, 6.41, 32.26], [3.21, 8.65, 31.07], [3.21, 6.41, 29.87], [3.21, 4.16, 40.61], [3.21, 1.92, 39.42], [3.21, 4.16, 38.22], [3.21, 1.92, 37.03], [3.21, 4.16, 35.84], [3.21, 1.92, 34.65], [3.21, 4.16, 33.45], [3.21, 1.92, 32.26], [3.21, 4.16, 31.07], [3.21, 1.92, 29.87]], "relaxed_positions_A": [[0.0, 3.89, 7.39], [1.6, 8.89, 8.33], [0.0, 6.93, 9.11], [1.6, 2.45, 9.02], [1.6, 4.99, 9.92], [0.0, 1.89, 11.08], [0.0, 8.0, 11.48], [1.6, 4.89, 12.75], [0.0, 2.92, 13.53], [1.6, 7.4, 13.53], [1.6, 0.95, 14.32], [0.0, 6.85, 15.58], [0.0, 3.99, 15.94], [1.6, 0.93, 17.2], [0.0, 7.92, 17.98], [1.6, 3.44, 17.98], [1.6, 5.96, 18.77], [0.0, 2.89, 20.03], [0.0, 0.03, 20.39], [1.6, 5.93, 21.65], [0.0, 3.96, 22.43], [1.6, 8.44, 22.43], [1.6, 1.99, 23.22], [0.01, 7.92, 24.52], [0.01, 5.05, 24.82], [1.69, 1.9, 25.98], [0.04, 0.07, 26.96], [1.46, 4.39, 26.9], [1.55, 7.03, 27.99], [0.27, 2.38, 28.45], [3.2, 3.89, 7.39], [4.8, 8.89, 8.33], [3.2, 6.93, 9.11], [4.8, 2.45, 9.02], [4.81, 4.99, 9.92], [3.2, 1.89, 11.08], [3.2, 8.0, 11.48], [4.8, 4.89, 12.75], [3.2, 2.92, 13.53], [4.8, 7.4, 13.53], [4.8, 0.95, 14.32], [3.2, 6.85, 15.58], [3.2, 3.99, 15.94], [4.8, 0.93, 17.2], [3.2, 7.92, 17.98], [4.8, 3.44, 17.98], [4.8, 5.96, 18.77], [3.2, 2.89, 20.03], [3.2, 0.03, 20.39], [4.8, 5.93, 21.65], [3.2, 3.96, 22.43], [4.8, 8.44, 22.43], [4.8, 1.99, 23.22], [3.19, 7.86, 24.52], [3.17, 4.98, 24.92], [4.76, 1.9, 26.08], [3.18, 8.92, 26.91], [4.89, 4.44, 26.83], [4.79, 6.95, 27.59], [3.2, 3.91, 28.7], [5.71, 5.84, 40.65], [5.71, 3.59, 39.46], [5.71, 5.84, 38.26], [5.71, 3.59, 37.07], [5.71, 5.84, 35.88], [5.72, 3.58, 34.63], [5.67, 5.83, 33.44], [5.69, 3.6, 32.2], [5.61, 5.9, 30.99], [5.42, 3.81, 29.85], [5.71, 1.35, 40.65], [5.71, 8.08, 39.46], [5.71, 1.35, 38.26], [5.71, 8.08, 37.07], [5.71, 1.35, 35.88], [5.7, 8.08, 34.61], [5.74, 1.36, 33.39], [5.71, 8.08, 32.16], [5.76, 1.33, 30.93], [5.78, 8.04, 29.67], [1.44, 7.33, 40.65], [1.44, 5.09, 39.46], [1.44, 7.33, 38.26], [1.44, 5.09, 37.07], [1.44, 7.33, 35.88], [1.43, 5.08, 34.63], [1.42, 7.33, 33.42], [1.35, 5.11, 32.19], [1.42, 7.31, 30.94], [1.25, 5.15, 29.73], [1.44, 2.85, 40.65], [1.44, 0.61, 39.46], [1.44, 2.85, 38.26], [1.44, 0.61, 37.07], [1.44, 2.85, 35.88], [1.44, 0.61, 34.6], [1.45, 2.84, 33.37], [1.49, 0.57, 32.11], [1.41, 2.81, 30.91], [1.5, 0.42, 29.59], [3.57, 8.82, 40.65], [3.57, 6.58, 39.46], [3.57, 8.82, 38.26], [3.57, 6.58, 37.07], [3.57, 8.82, 35.88], [3.56, 6.59, 34.64], [3.58, 8.83, 33.42], [3.52, 6.57, 32.23], [3.64, 8.69, 30.91], [3.53, 6.5, 29.78], [3.57, 4.34, 40.65], [3.57, 2.1, 39.46], [3.57, 4.34, 38.26], [3.57, 2.1, 37.07], [3.57, 4.34, 35.88], [3.58, 2.09, 34.63], [3.55, 4.32, 33.48], [3.59, 2.06, 32.19], [3.43, 4.35, 31.19], [3.59, 1.79, 29.82]], "largest_force_eV_per_A": 0.073}, "notes_on_the_results": {"warnings": ["Alone, the slab of RuSb₂ has states deep in its gap, as a face that isn't fully reconstructed does. Its bare levels, the dipole and the work may therefore be far from a real surface's, and so may the line-up where the crystals hardly bond.", "The Fermi level has reached r²SCAN's own conduction band, whose carriers hold it back, so the barriers are less sure. The edges are read just behind the relaxed atoms.", "A negative barrier's size isn't reliable, since the edges were corrected after the charge had settled, and the k-mesh misses the band's extremum. It means that there is little or no barrier, and that the other is about the gap.", "The joined cell has rearranged, moving an atom of Sb in RuSb₂ by 1.6 Å, and another search could end elsewhere."]}, "run_times": ["structure search with the learned potential PET-MAD and D3 (120 atoms): 221 s on 16 vCPUs (AMD EPYC).", "r²SCAN+rVV10 potentials and edges of a bulk crystal in our DFT code (6 atoms): 5 s on 16 vCPUs (AMD EPYC).", "HSE06 band edges of a bulk crystal in our DFT code (6 atoms): 38 s on 16 vCPUs (Intel Xeon).", "r²SCAN+rVV10 relaxation of a slab in our DFT code, 8 runs (60 to 120 atoms): 77 to 3,902 s each on 16 vCPUs (AMD EPYC, Intel Xeon).", "r²SCAN+rVV10 single point of a slab in our DFT code, 2 runs (120 atoms): 559 to 2,295 s each on 60 vCPUs (AMD EPYC, Intel Xeon).", "r²SCAN+rVV10 single point of a slab in our DFT code, 3 runs (60 atoms): 60 to 269 s each on 16 vCPUs (AMD EPYC, Intel Xeon)."]}